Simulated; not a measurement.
{"series": "Reactions of Si(CH3)4 in the gas: abstraction at C–H", "what_changes": "the other molecule", "about": "These values are gathered from the members' own records, and the series may have further members that aren't given here. A pair of members is compared in the methods that have both. The methods disagree on it if two put it in opposite orders, each by more than any stated margin, and it's otherwise too close to tell if one is within that margin. Signs are counted likewise. A percentage is null where the mean size is within the margin. Agreement between methods doesn't show that they're right.", "quantities": [{"quantity": "the reaction's enthalpy at 298 K, in kJ/mol", "methods_and_checks": ["Single points in def2-TZVPD in PySCF, on ωB97X-D3(BJ) structures (or in a few cases ωB97X-V's) that the learned potential OrbMol-v2 proposed, with harmonic thermal terms. Each is one reaction of free molecules in the gas, which was listed by rule, and the pair may react faster in another way. Against measurements on small molecules, ωB97M-V missed three of our five marks. Its reaction enthalpies are off by 7 kJ/mol on average (8%) in 27 cases with no transition metal, which passed, and by 20 (24%) in 14 with one, which missed. Its 16 rates of abstraction are off threefold on average, which passed. Its 12 other rates are off twentyfold, and their changes between like cases by 106%, which missed. The worst are its only two of transition metals: Ti(NMe2)4 with NH3 is ten million times too slow, for no known reason, and Fe(CO)4 with H2, which changes spin, 20,000 times too fast. Its 20 activation energies are off by 7 kJ/mol (42%), which missed. In that order CCSD(T), which lacks that Ti case, is off by 6%, 16%, elevenfold, eightfold and 21%. Four more cases have no calculated rate. Nearly all the rates are of silanes and germanes, and none is of Mo, W, Ru, Rh or Ir, nor of an exchange between centres, a silylation, an addition to an oxo or a transfer of O."], "members": [{"member": "Si(CH3)4 + Br → Si(CH2)(CH3)3 + HBr", "ωB97M-V": 66.7, "PW6B95-D3(BJ)": 60.3, "PBE0-D3(BJ)": 54.1, "r²SCAN-D4": 40.7}, {"member": "Si(CH3)4 + CF3 → Si(CH2)(CH3)3 + CHF3", "ωB97M-V": -20.3, "PW6B95-D3(BJ)": -13.7, "PBE0-D3(BJ)": -13.5, "r²SCAN-D4": -14.7}, {"member": "Si(CH3)4 + CH3 → Si(CH2)(CH3)3 + CH4", "ωB97M-V": -13.9, "PW6B95-D3(BJ)": -17.3, "PBE0-D3(BJ)": -14.7, "r²SCAN-D4": -14.2}, {"member": "Si(CH3)4 + Cl → Si(CH2)(CH3)3 + HCl", "ωB97M-V": -6.4, "PW6B95-D3(BJ)": -6.8, "PBE0-D3(BJ)": -11.2, "r²SCAN-D4": -22.3}, {"member": "Si(CH3)4 + F → Si(CH2)(CH3)3 + HF", "ωB97M-V": -135.7, "PW6B95-D3(BJ)": -136.5, "PBE0-D3(BJ)": -137.2, "r²SCAN-D4": -149.5}, {"member": "Si(CH3)4 + H → Si(CH2)(CH3)3 + H2", "ωB97M-V": -6.3, "PW6B95-D3(BJ)": -9.1, "PBE0-D3(BJ)": -3.6, "r²SCAN-D4": -23.0}, {"member": "Si(CH3)4 + NH2 → Si(CH2)(CH3)3 + NH3", "ωB97M-V": -22.3, "PW6B95-D3(BJ)": -22.3, "PBE0-D3(BJ)": -23.2, "r²SCAN-D4": -24.3}, {"member": "Si(CH3)4 + O → Si(CH2)(CH3)3 + OH (O as a triplet)", "ωB97M-V": -4.9, "PW6B95-D3(BJ)": -4.1, "PBE0-D3(BJ)": -11.1, "r²SCAN-D4": -29.1}, {"member": "Si(CH3)4 + OH → Si(CH2)(CH3)3 + H2O", "ωB97M-V": -64.8, "PW6B95-D3(BJ)": -64.5, "PBE0-D3(BJ)": -66.4, "r²SCAN-D4": -72.6}], "agreement": {"margin": 4.0, "all methods": {"on_each_member's_sign": {"agree": 8, "disagree": 0, "too_close_to_tell": 1}, "on_each_pair's_order": {"agree": 22, "disagree": 8, "too_close_to_tell": 6}}, "PW6B95-D3(BJ) against ωB97M-V": {"on_each_member's_sign": {"agree": 9, "disagree": 0}, "on_each_pair's_order": {"agree": 31, "disagree": 0, "too_close_to_tell": 5}, "mean_difference": -0.678, "mean_absolute_difference_as_percent_of_the_mean_size": 6.3, "mean_absolute_difference_in_changes_between_members_as_percent_of_their_mean_size": 6.9}, "PBE0-D3(BJ) against ωB97M-V": {"on_each_member's_sign": {"agree": 8, "disagree": 0, "too_close_to_tell": 1}, "on_each_pair's_order": {"agree": 27, "disagree": 0, "too_close_to_tell": 9}, "mean_difference": -2.1, "mean_absolute_difference_as_percent_of_the_mean_size": 11.1, "mean_absolute_difference_in_changes_between_members_as_percent_of_their_mean_size": 10.9}, "r²SCAN-D4 against ωB97M-V": {"on_each_member's_sign": {"agree": 9, "disagree": 0}, "on_each_pair's_order": {"agree": 22, "disagree": 7, "too_close_to_tell": 7}, "mean_difference": -11.2, "mean_absolute_difference_as_percent_of_the_mean_size": 32.9, "mean_absolute_difference_in_changes_between_members_as_percent_of_their_mean_size": 22.8}}}, {"quantity": "the enthalpy of the fastest path's highest saddle over the free reactants at 298 K, in kJ/mol", "methods_and_checks": ["Single points in def2-TZVPD in PySCF, on ωB97X-D3(BJ) structures (or in a few cases ωB97X-V's) that the learned potential OrbMol-v2 proposed, with harmonic thermal terms. Each is one reaction of free molecules in the gas, which was listed by rule, and the pair may react faster in another way. Against measurements on small molecules, ωB97M-V missed three of our five marks. Its reaction enthalpies are off by 7 kJ/mol on average (8%) in 27 cases with no transition metal, which passed, and by 20 (24%) in 14 with one, which missed. Its 16 rates of abstraction are off threefold on average, which passed. Its 12 other rates are off twentyfold, and their changes between like cases by 106%, which missed. The worst are its only two of transition metals: Ti(NMe2)4 with NH3 is ten million times too slow, for no known reason, and Fe(CO)4 with H2, which changes spin, 20,000 times too fast. Its 20 activation energies are off by 7 kJ/mol (42%), which missed. In that order CCSD(T), which lacks that Ti case, is off by 6%, 16%, elevenfold, eightfold and 21%. Four more cases have no calculated rate. Nearly all the rates are of silanes and germanes, and none is of Mo, W, Ru, Rh or Ir, nor of an exchange between centres, a silylation, an addition to an oxo or a transfer of O."], "members": [{"member": "Si(CH3)4 + CF3 → Si(CH2)(CH3)3 + CHF3", "ωB97M-V": 31.9, "PW6B95-D3(BJ)": 30.3, "PBE0-D3(BJ)": 24.3, "r²SCAN-D4": 19.3}, {"member": "Si(CH3)4 + CH3 → Si(CH2)(CH3)3 + CH4", "ωB97M-V": 51.4, "PW6B95-D3(BJ)": 41.0, "PBE0-D3(BJ)": 36.3, "r²SCAN-D4": 37.1}, {"member": "Si(CH3)4 + Cl → Si(CH2)(CH3)3 + HCl", "ωB97M-V": -14.4, "PW6B95-D3(BJ)": -25.2, "PBE0-D3(BJ)": -35.2, "r²SCAN-D4": -47.9}, {"member": "Si(CH3)4 + H → Si(CH2)(CH3)3 + H2", "ωB97M-V": 36.7, "PW6B95-D3(BJ)": 28.1, "PBE0-D3(BJ)": 24.4, "r²SCAN-D4": 8.0}, {"member": "Si(CH3)4 + NH2 → Si(CH2)(CH3)3 + NH3", "ωB97M-V": 33.2, "PW6B95-D3(BJ)": 24.3, "PBE0-D3(BJ)": 17.1, "r²SCAN-D4": 11.2}, {"member": "Si(CH3)4 + O → Si(CH2)(CH3)3 + OH (O as a triplet)", "ωB97M-V": 15.9, "PW6B95-D3(BJ)": 6.4, "PBE0-D3(BJ)": -2.1, "r²SCAN-D4": -23.6}, {"member": "Si(CH3)4 + OH → Si(CH2)(CH3)3 + H2O", "ωB97M-V": 0.6, "PW6B95-D3(BJ)": -9.8, "PBE0-D3(BJ)": -14.2, "r²SCAN-D4": -25.8}], "agreement": {"margin": 4.0, "all methods": {"on_each_member's_sign": {"agree": 5, "disagree": 1, "too_close_to_tell": 1}, "on_each_pair's_order": {"agree": 17, "disagree": 1, "too_close_to_tell": 3}}, "PW6B95-D3(BJ) against ωB97M-V": {"on_each_member's_sign": {"agree": 6, "disagree": 0, "too_close_to_tell": 1}, "on_each_pair's_order": {"agree": 18, "disagree": 0, "too_close_to_tell": 3}, "mean_difference": -8.6, "mean_absolute_difference_as_percent_of_the_mean_size": 32.7, "mean_absolute_difference_in_changes_between_members_as_percent_of_their_mean_size": 11.4}, "PBE0-D3(BJ) against ωB97M-V": {"on_each_member's_sign": {"agree": 5, "disagree": 0, "too_close_to_tell": 2}, "on_each_pair's_order": {"agree": 18, "disagree": 0, "too_close_to_tell": 3}, "mean_difference": -15.0, "mean_absolute_difference_as_percent_of_the_mean_size": 56.9, "mean_absolute_difference_in_changes_between_members_as_percent_of_their_mean_size": 18.2}, "r²SCAN-D4 against ωB97M-V": {"on_each_member's_sign": {"agree": 5, "disagree": 1, "too_close_to_tell": 1}, "on_each_pair's_order": {"agree": 17, "disagree": 1, "too_close_to_tell": 3}, "mean_difference": -25.3, "mean_absolute_difference_as_percent_of_the_mean_size": 96.1, "mean_absolute_difference_in_changes_between_members_as_percent_of_their_mean_size": 43.8}}}]}